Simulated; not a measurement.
{"series": "Substitutes for Mo, and its vacancy, at the 1/2⟨111⟩ edge dislocation in Mo", "what_changes": "the defect", "about": "These values are gathered from the members' own records, and the series may have further members that aren't given here. A pair of members is compared in the methods that have both. The methods disagree on it if two put it in opposite orders, each by more than any stated margin, and it's otherwise too close to tell if one is within that margin. Signs are counted likewise. A percentage is null where the mean size is within the margin. Agreement between methods doesn't show that they're right.", "quantities": [{"quantity": "the binding energy at the best place found, in eV (positive for attraction)", "methods_and_checks": ["Plane-wave PAW DFT, on periodic arrays of dislocations 1 to 4 nm apart. PBEsol relaxed the structures, or RPBE those of Fe, Co and Ni, and the other methods are single points. This kind of calculation narrowly missed its check against measurements. r²SCAN gave 9 of 13 bindings within a factor of 1.5 (median error 18%), while H in Al, N in Fe, O in Ta and Ag in Al were 36 to 70% too weak. Differences between like cases had 13 of 16 signs right, but a median error of 53%, where 50% was allowed. That covers only the hosts Al, Fe, Ni, Cu, Ag, Ta and W."], "members": [{"member": "vacancy", "PBEsol": 2.09, "r²SCAN": 2.14, "RPBE": 1.92}, {"member": "Mg", "PBEsol": 0.67, "r²SCAN": 0.7, "RPBE": 0.68}, {"member": "Al", "PBEsol": 0.45, "r²SCAN": 0.51, "RPBE": 0.45}, {"member": "Si", "PBEsol": 1.04, "r²SCAN": 1.14, "RPBE": 1.05}, {"member": "P", "PBEsol": 1.6, "r²SCAN": 1.76, "RPBE": 1.6}, {"member": "S", "PBEsol": 1.83, "r²SCAN": 2.07, "RPBE": 1.83}, {"member": "Ar", "PBEsol": 2.01, "r²SCAN": 2.44, "RPBE": 2.21}, {"member": "Sc", "PBEsol": 0.81, "r²SCAN": 0.9, "RPBE": 0.84}, {"member": "Ti", "PBEsol": 0.1, "r²SCAN": 0.14, "RPBE": 0.14}, {"member": "V", "PBEsol": 0.29, "r²SCAN": 0.31, "RPBE": 0.25}, {"member": "Cr", "PBEsol": 0.72, "r²SCAN": 0.72, "RPBE": 0.65}, {"member": "Mn", "note": "Its record lists doubts.", "PBEsol": 1.07, "r²SCAN": 0.62, "RPBE": 0.8}, {"member": "Fe", "note": "Its record lists doubts.", "PBEsol": 1.14, "r²SCAN": 0.79, "RPBE": 0.88}, {"member": "Ni", "PBEsol": 1.49, "r²SCAN": 1.57, "RPBE": 1.36}, {"member": "Cu", "PBEsol": 1.16, "r²SCAN": 1.23, "RPBE": 1.05}, {"member": "Zn", "PBEsol": 0.78, "r²SCAN": 0.85, "RPBE": 0.7}, {"member": "Ga", "PBEsol": 0.71, "r²SCAN": 0.78, "RPBE": 0.67}, {"member": "Ge", "PBEsol": 0.88, "r²SCAN": 0.98, "RPBE": 0.87}, {"member": "Y", "PBEsol": 1.75, "r²SCAN": 1.91, "RPBE": 1.76}, {"member": "Zr", "PBEsol": 0.94, "r²SCAN": 1.03, "RPBE": 0.92}, {"member": "Nb", "PBEsol": 0.3, "r²SCAN": 0.34, "RPBE": 0.29}, {"member": "Ru", "PBEsol": 0.9, "r²SCAN": 0.95, "RPBE": 0.86}, {"member": "Rh", "PBEsol": 1.09, "r²SCAN": 1.16, "RPBE": 1.03}, {"member": "Pd", "PBEsol": 0.98, "r²SCAN": 1.03, "RPBE": 0.91}, {"member": "Ag", "PBEsol": 0.96, "r²SCAN": 1.02, "RPBE": 1.01}, {"member": "In", "PBEsol": 1.09, "r²SCAN": 1.12, "RPBE": 1.12}, {"member": "Sn", "PBEsol": 1.1, "r²SCAN": 1.12, "RPBE": 1.12}, {"member": "Sb", "PBEsol": 1.18, "r²SCAN": 1.22, "RPBE": 1.21}, {"member": "Hf", "PBEsol": 0.78, "r²SCAN": 0.83, "RPBE": 0.79}, {"member": "Ta", "PBEsol": 0.23, "r²SCAN": 0.24, "RPBE": 0.22}, {"member": "W", "note": "Its record lists doubts.", "PBEsol": 0.0, "r²SCAN": -0.01, "RPBE": 0.0}, {"member": "Re", "PBEsol": 0.28, "r²SCAN": 0.3, "RPBE": 0.29}, {"member": "Os", "PBEsol": 0.74, "r²SCAN": 0.79, "RPBE": 0.74}, {"member": "Ir", "PBEsol": 1.04, "r²SCAN": 1.12, "RPBE": 1.02}, {"member": "Pt", "PBEsol": 1.04, "r²SCAN": 1.11, "RPBE": 1.0}, {"member": "Au", "PBEsol": 1.05, "r²SCAN": 1.09, "RPBE": 1.08}, {"member": "Bi", "PBEsol": 1.77, "r²SCAN": 1.85, "RPBE": 1.79}], "agreement": {"margin": 0.03, "all methods": {"on_each_member's_sign": {"agree": 36, "disagree": 0, "too_close_to_tell": 1}, "on_each_pair's_order": {"agree": 575, "disagree": 34, "too_close_to_tell": 57}}, "r²SCAN against PBEsol": {"on_each_member's_sign": {"agree": 36, "disagree": 0, "too_close_to_tell": 1}, "on_each_pair's_order": {"agree": 594, "disagree": 28, "too_close_to_tell": 44}, "mean_difference": 0.0489, "mean_absolute_difference_as_percent_of_the_mean_size": 9.5, "mean_absolute_difference_in_changes_between_members_as_percent_of_their_mean_size": 19.3}, "RPBE against PBEsol": {"on_each_member's_sign": {"agree": 36, "disagree": 0, "too_close_to_tell": 1}, "on_each_pair's_order": {"agree": 593, "disagree": 20, "too_close_to_tell": 53}, "mean_difference": -0.0257, "mean_absolute_difference_as_percent_of_the_mean_size": 5.4, "mean_absolute_difference_in_changes_between_members_as_percent_of_their_mean_size": 14.5}}}]}